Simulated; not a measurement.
{"capacitor": "A film of wurtzite Al₀.₆₇Sc₀.₃₃N (0001), 8 cation planes thick, at the polar bulk's lattice, between Mo(110) electrodes, polarised upwards, with one N vacancy in the layer of cation plane 2", "model": "It's a periodic stack at 0 K, which starts as one domain with abrupt, coherent interfaces, though the search may move their outermost anions. One slab of the electrode joins the film's top to the next image's bottom, which shorts the capacitor. The cell's area is 82.9 Å², each plane has 9 of the film's cations, and the electrodes are strained onto it. The alloy is one ordered arrangement, with the same composition in every layer, and its rarer cations in zigzag chains of neighbours across the film, so its gap can differ from a random alloy's. Unless a change is named, the film starts stoichiometric, in whole bilayers. Polarisation is counted from the flat, layered form's, so it points to the metal-polar face.", "method": "Plane-wave PAW DFT in VASP 6.6.1 at 520 eV, with 3 irreducible k-points, Gaussian smearing of 0.15 eV and no spin. For each face the learned potential PET-MAD proposed structures, from a basin-hopping search of the registry and the outermost atoms' places, at one orientation of the electrode. Where it found several low ones, they were ranked by three DFT steps each, in a film of 6 cation planes whose middle was held as in the bulk. The whole stack's atoms and its third cell vector were then relaxed in r²SCAN+rVV10, with PET-MAD proposing the steps. Every other method is a single point on that structure. In that relaxed stack PET-MAD tried 9 anions to take. After three DFT steps its best starts had 0.00 eV, 0.25 eV and 0.00 eV (from the unrelaxed site) over the one that was relaxed in r²SCAN+rVV10, as a neutral cell. The defect repeats every 83 Å² (1.2×10¹⁴ cm⁻²), with its nearest image 5.6 Å away. A defect can trade electrons with the electrodes, and a charged one is then a sheet of charge, which can cost more than a dilute one would. The N goes to N₂ at 0 K, with no zero-point energy or correction of the molecule's binding. Where atoms took each other's sites, the defect is given where it ended. The emptied site is carried with the cation planes beside it. The bands' shifts are those of the electrostatic potential at the cations. A barrier is the distance from the Fermi level to the film's band edge, extrapolated to its outermost cations along the straight line of the electrostatic potential at its middle's atoms, whose slope is the field. In a polar (001) fluorite that line is fitted with a tail from each face, which falls to 31% a plane, so its field is the one that the middle would have without the faces' distortions. r²SCAN+rVV10's edges are those of a crystal that repeats the film's middle, on a Γ-centred mesh and without spin–orbit coupling. A layer's offset is null where it lacks a fifth or more of the bulk's anions.", "known_errors": "These energies have no measured values to be checked against. Faces of nearly the same energy can have very different barriers, and the search can miss a lower one. Between HfO₂, Hf₀.₅Zr₀.₅O₂ and ZrO₂ on one electrode, beyond the usual shift between those films, 30% of the barriers differed by over 0.25 eV (14% of their mean), and the worst by 2.5 eV, which can reverse the change on switching. So such a difference may come from the face that was found, and not from the film or electrode.", "numerical_checks": "The relaxation took 4 DFT points, and left a largest force of 0.030 eV/Å. A single point with spin ended with no moment over 0.05 µB.", "the_film's_bulk": {"lattice": "stress-free", "atoms_in_its_cell": 12, "that_cell's_r²SCAN+rVV10_edges_A": [5.636, 5.657, 4.96], "angles_deg": [90.0, 90.0, 119.9], "gaps_eV": {"r²SCAN+rVV10": 3.28, "PBEsol": 2.8, "LDA": 2.75, "RPBE": 2.94, "TASK": 3.93, "HSE06": 4.2}, "the_polar_phase's_r²SCAN+rVV10_polarisation_across_the_film_uC_per_cm2": 106.3, "its_PBEsol_optical_permittivity": 5.7}, "the_electrodes": {"crystal": "bcc Mo", "face": "Mo(110)", "r²SCAN+rVV10_bulk_a_b_c_A": [3.14, 3.14, 3.14], "principal_strains_to_fit_the_film_percent": [3.6, -4.3], "atomic_planes": 5, "atoms_in_its_first_plane": {"Mo": 12}}, "energy_to_make_it_eV": {"r²SCAN+rVV10": 4.44, "PBEsol": 3.95, "LDA": 4.41, "RPBE": 3.38, "the_methods_agree_in_sign": "yes", "PBEsol_on_a_finer_k-mesh": 3.96}, "without_the_defect": {"outcome": "It stays polar, with 103% of the bulk's polarisation across its middle.", "r²SCAN+rVV10_barriers_at_the_bottom_and_top_eV": {"for_electrons": [1.06, 1.43], "for_holes": [2.29, 1.92]}, "r²SCAN+rVV10_upward_field_MV_per_cm": 2.1}, "r²SCAN+rVV10_surroundings": {"the_emptied_site": {"height_above_the_bottom_cation_plane_A": 1.95, "its_nearest_atoms_before_A": "Al 1.87; Al 1.87; Al 1.88; Sc 2.08; N 2.96", "and_after_A": "Al 1.84; Al 1.86; Al 2.00; Sc 2.07; N 2.72; N 2.92; N 2.97; N 2.98"}, "electrons_that_the_electrode's_own_atoms_gain_at_the_bottom_and_top_by_Bader": [0.43, 0.0], "cation_planes_from_the_bottom": {"height_A": [0.0, 2.47, 4.96, 7.46, 9.95, 12.44, 14.93, 17.44], "cations'_offset_above_their_layer's_anions_A": [0.47, 0.49, 0.52, 0.52, 0.52, 0.52, 0.52, 0.55], "that_offset_in_the_bulk_A": [0.5, 0.5, 0.5, 0.5, 0.5, 0.5, 0.5, 0.5], "states_at_the_Fermi_level_per_eV_and_cation": [0.044, 0.0074, 0.00087, 0.00014, 0.00028, 0.0013, 0.012, 0.056], "cations'_mean_Bader_charge_e": [2.16, 2.07, 2.23, 2.22, 2.22, 2.23, 2.22, 2.03], "that_offset_without_the_defect_A": [0.54, 0.51, 0.52, 0.52, 0.52, 0.52, 0.52, 0.55], "the_defect's_shift_of_the_bands_against_the_Fermi_level_eV": [-0.09, -0.24, -0.08, -0.05, -0.04, -0.03, -0.01, 0.0]}}, "r²SCAN+rVV10_structure": {"formula": "Sc24N71Al48Mo60", "cell_A": [[5.636, 0.0, 0.0], [-2.818, 14.715, 0.0], [-2.086, -0.386, 31.415]], "only_these_atoms_are_printed": "those within 4.5 Å of the defect", "the_emptied_site_x_y_z_A": [0.01, 6.61, 1.95], "atoms_x_y_z_A": "N 1.65 6.65 -0.60; N -1.06 8.01 -0.38; N 2.09 9.82 -0.18; Sc -0.01 9.77 -0.09; Al -0.11 6.53 -0.05; Sc 2.52 4.83 -0.02; Al 2.78 8.08 0.03; N 4.62 4.94 0.07; Al -0.25 3.24 0.10; N 2.84 7.92 1.92; N -0.06 3.05 1.94; N -0.16 9.75 2.12; N 2.47 4.85 2.18; Sc 4.60 4.87 2.34; Sc 1.95 9.80 2.35; Al -1.00 8.09 2.49; Al 1.75 6.55 2.55; Al 1.71 3.16 2.57; N -1.10 7.96 4.36; N 1.69 6.66 4.40; N -0.89 4.86 4.53; Sc -0.09 9.74 4.87; Sc 2.66 4.85 4.88; Al 2.76 8.10 4.98; Al -0.09 6.52 5.00"}, "run_times": ["r²SCAN+rVV10 relaxation of the film's bulk crystal in VASP (12 atoms): 1,844 s on 32 vCPUs (AMD EPYC).", "r²SCAN+rVV10, PBEsol, LDA, RPBE, TASK band edges of the film's bulk crystal in VASP (12 atoms): 82 s on 32 vCPUs (Intel Xeon).", "HSE06 band edges of the film's bulk crystal in VASP (12 atoms): 927 s on 32 vCPUs (AMD EPYC).", "r²SCAN+rVV10 Berry phases and PBEsol optical permittivity of the film's bulk crystal in VASP (12 atoms): 672 s on 32 vCPUs (AMD EPYC).", "r²SCAN+rVV10 relaxation of an electrode's bulk crystal in VASP (2 atoms): 164 s on 16 vCPUs (AMD EPYC).", "r²SCAN+rVV10 relaxation and single points of a molecule in VASP (2 atoms): 178 s on 16 vCPUs (AMD EPYC).", "search for an interface's structure with the learned potential PET-MAD, 2 runs (132 atoms): 606 to 781 s each on 32 vCPUs (AMD EPYC).", "first relaxation of a capacitor with the learned potential PET-MAD, 8 runs (168 to 204 atoms): 15 to 27 s each on 8 vCPUs (AMD EPYC).", "r²SCAN+rVV10 relaxation of a capacitor in VASP, with steps from PET-MAD, 12 runs (168 to 204 atoms): 2,495 to 6,780 s each on 32 vCPUs (AMD EPYC, Intel Xeon).", "search for a defect's site with the learned potential PET-MAD (204 atoms): 76 s on 32 vCPUs (AMD EPYC).", "r²SCAN+rVV10 single point of a capacitor in VASP, with Bader charges by critic2, 2 runs (203 to 204 atoms): 1,691 to 1,879 s each on 32 vCPUs (AMD EPYC, Intel Xeon).", "PBEsol, LDA, RPBE single points of a capacitor in VASP, 2 runs (203 to 204 atoms): 1,528 to 2,003 s each on 32 vCPUs (Intel Xeon).", "PBEsol single point of a capacitor in VASP, 2 runs (203 to 204 atoms): 1,101 to 1,271 s each on 32 vCPUs (Intel Xeon).", "r²SCAN+rVV10 single point of a capacitor with spin in VASP, 2 runs (203 to 204 atoms): 2,960 to 4,332 s each on 32 vCPUs (AMD EPYC, Intel Xeon).", "TASK single point of a capacitor in VASP (204 atoms): 3,376 s on 32 vCPUs (AMD EPYC).", "r²SCAN+rVV10 band edges and Berry phase of a crystal that repeats the film's middle in VASP (12 atoms): 150 s on 32 vCPUs (AMD EPYC)."]}